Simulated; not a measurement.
{"series": "Core-level shifts of the host's atoms around a guest on a site of As next to a vacancy of As in In₀.₅Ga₀.₅As, with In and Ga in alternate (001) planes (the real alloy is mostly random)", "what_changes": "the guest and the charge, and with them at times the shape or the kind of site", "about": "These values are gathered from the members' own records, and the series may have further members that aren't given here. A pair of members is compared in the methods that have both. The methods disagree on it if two put it in opposite orders, each by more than any stated margin, and it's otherwise too close to tell if one is within that margin. Signs are counted likewise. A percentage is null where the mean size is within the margin. Agreement between methods doesn't show that they're right.", "quantities": [{"quantity": "the In 3d shift of the defect's own In, or else of the one whose bonds it changes most, or if our count of bonds finds none, of the one within 5.5 Å that has the largest initial-state shift, against its own site in the perfect crystal (or, if it's on none, the mean of the sites), in eV", "methods_and_checks": ["Each is a ΔSCF shift in VASP, with a whole core hole, on r²SCAN's structure in a cell of 216 sites, and is positive for a higher binding energy. A small v is a vacancy. This method missed its lab check: r²SCAN's shifts of hosts' atoms were a mean 56% off those measured for the same bonds at surfaces, at interfaces and in films, mostly too large at charged defects and too small at neutral ones, and its shifts of guests were 89% off. That of Si–H in silicon had the wrong sign, and no metal's line was checked. With one k-point, atoms that should be alike beside a deep defect in silicon can differ in their places and shifts, and the most shifted of them is the one given. This host's narrow gap probably gives it the same error."], "members": [{"member": "S_As–v_As(0)", "note": "The In is part of the defect itself, on no site of In's own or sharing one, and has 1 Ga at 2.71 Å, 2 As at 2.79 to 2.80 Å and 1 In at 2.92 Å.", "r²SCAN": -0.22, "HSE06": -0.2, "PBEsol": -0.19}, {"member": "Te_As–v_As(+2)", "note": "The In is on or near a site of its own, 1.9 Å from the nearest part of the defect, and has 2 As at 2.70 to 2.76 Å, 1 Te at 2.93 Å and 1 In at 3.05 Å.", "r²SCAN": 0.53, "HSE06": 0.59, "PBEsol": 0.47}, {"member": "Te_As–v_As(0)", "note": "The In is part of the defect itself, on no site of In's own or sharing one, and has 1 Ga at 2.71 Å, 2 As at 2.80 to 2.82 Å, 1 In at 2.94 Å and 1 Te at 3.43 Å.", "r²SCAN": -0.19, "HSE06": -0.18, "PBEsol": -0.18}], "agreement": {"margin": 0.1, "all methods": {"on_each_member's_sign": {"agree": 3, "disagree": 0}, "on_each_pair's_order": {"agree": 2, "disagree": 0, "too_close_to_tell": 1}}, "HSE06 against r²SCAN": {"on_each_member's_sign": {"agree": 3, "disagree": 0}, "on_each_pair's_order": {"agree": 2, "disagree": 0, "too_close_to_tell": 1}, "mean_difference": 0.03, "mean_absolute_difference_as_percent_of_the_mean_size": 9.6, "mean_absolute_difference_in_changes_between_members_as_percent_of_their_mean_size": 6.7}, "PBEsol against r²SCAN": {"on_each_member's_sign": {"agree": 3, "disagree": 0}, "on_each_pair's_order": {"agree": 2, "disagree": 0, "too_close_to_tell": 1}, "mean_difference": -0.00667, "mean_absolute_difference_as_percent_of_the_mean_size": 10.6, "mean_absolute_difference_in_changes_between_members_as_percent_of_their_mean_size": 12.0}}}, {"quantity": "the As 3d shift of any As that is bonded to H, or else of the defect's own As, or else of the one whose bonds it changes most, or if our count of bonds finds none, of the one within 5.5 Å that has the largest initial-state shift, against its own site in the perfect crystal (or, if it's on none, the mean of the sites), in eV", "methods_and_checks": ["Each is a ΔSCF shift in VASP, with a whole core hole, on r²SCAN's structure in a cell of 216 sites, and is positive for a higher binding energy. A small v is a vacancy. This method missed its lab check: r²SCAN's shifts of hosts' atoms were a mean 56% off those measured for the same bonds at surfaces, at interfaces and in films, mostly too large at charged defects and too small at neutral ones, and its shifts of guests were 89% off. That of Si–H in silicon had the wrong sign, and no metal's line was checked. This PAW file for As freezes the shallow 3d shell that holds the hole, which can put its shifts off, above all beside O or F. With one k-point, atoms that should be alike beside a deep defect in silicon can differ in their places and shifts, and the most shifted of them is the one given. This host's narrow gap probably gives it the same error."], "members": [{"member": "S_As–v_As(0)", "note": "The As is on or near a site of its own, 4.1 Å from the nearest part of the defect, and has 2 Ga at 2.43 to 2.47 Å and 2 In at 2.62 to 2.63 Å. It was chosen for its initial-state shift. Another As's initial-state shift in r²SCAN is the other way, +0.21 eV against this one's -0.29.", "r²SCAN": -0.31, "HSE06": -0.33, "PBEsol": -0.28}, {"member": "Te_As–v_As(+2)", "note": "The As is on or near a site of its own, 4.0 Å from the nearest part of the defect, and has 2 Ga at 2.41 to 2.49 Å and 2 In at 2.64 to 2.67 Å. It was chosen for its initial-state shift.", "r²SCAN": 0.55, "HSE06": 0.56, "PBEsol": 0.5}, {"member": "Te_As–v_As(0)", "note": "The As is on or near a site of its own, 4.0 Å from the nearest part of the defect, and has 2 Ga at 2.43 to 2.47 Å and 2 In at 2.62 Å. It was chosen for its initial-state shift. Another As's initial-state shift in r²SCAN is the other way, +0.23 eV against this one's -0.27.", "r²SCAN": -0.29, "HSE06": -0.31, "PBEsol": -0.26}], "agreement": {"margin": 0.1, "all methods": {"on_each_member's_sign": {"agree": 3, "disagree": 0}, "on_each_pair's_order": {"agree": 2, "disagree": 0, "too_close_to_tell": 1}}, "HSE06 against r²SCAN": {"on_each_member's_sign": {"agree": 3, "disagree": 0}, "on_each_pair's_order": {"agree": 2, "disagree": 0, "too_close_to_tell": 1}, "mean_difference": -0.01, "mean_absolute_difference_as_percent_of_the_mean_size": 4.3, "mean_absolute_difference_in_changes_between_members_as_percent_of_their_mean_size": 3.5}, "PBEsol against r²SCAN": {"on_each_member's_sign": {"agree": 3, "disagree": 0}, "on_each_pair's_order": {"agree": 2, "disagree": 0, "too_close_to_tell": 1}, "mean_difference": 0.00333, "mean_absolute_difference_as_percent_of_the_mean_size": 9.6, "mean_absolute_difference_in_changes_between_members_as_percent_of_their_mean_size": 9.3}}}]}